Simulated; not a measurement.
{"material": "R-3m B₁₃C₂(0001) on Ibam SiSe₂(100)", "family": "metals on semiconductors and insulators", "design": {"substrate": "SiSe2", "film": "B13C2", "fit": 1}, "method": "One abrupt interface between two stoichiometric slabs in vacuum, at 0 K, with the film strained to the substrate. Indices are on the axes of each space group's standard setting. Each crystal was relaxed beforehand in r²SCAN+rVV10 in VASP. The learned potential PET-MAD ranked its faces and endings, and with D3 chose the arrangement, and but for magnetic metals and some other magnets set the film's thinning and inner displacements and each slab's far face, which DFT holds as they are. r²SCAN+rVV10 in our DFT code (PAW, 480 eV, dipole correction) relaxed up to 6 Å on each side of the interface, and the same atoms of each slab alone, for up to three pairs of endings. The values are those of the pair with the highest work of separation less the cost of its two cuts, which is the potential's less what the bare slabs gain in DFT. That pair's bare film is then compared, by its shape, with a table, made once beforehand, of the substrates that this library's calculations relaxed for the same cut of its face. Here the most like of them lies clearly above the lowest in a cell that tiles this one, of those with no more paired anions. So the film is also started from that lowest slab, strained to fit, and relaxed and run in the same way as the search's. It ends 0.09 J/m² lower, so the work of separation, the film's bare levels and the dipole are that film's. Band edges are those of the unstrained bulk crystals in HSE06, plus any spin–orbit shift, lined up by the atoms' potentials in each slab's middle, and followed to the interface along any field there. The spin–orbit shifts of SiSe₂ are from r²SCAN in VASP.", "check_against_measurements": {"summary": "The barriers were compared with published measurements on 249 pairs, whatever face was measured and with a pair's two barriers related by its measured gap, and were 0.45 eV off for electrons and 0.53 for holes (root mean square), with the largest misses on wide gaps. Their differences between two substrates under one metal beat predicting none, though for electrons only narrowly without the gaps of over 5 eV, but those between two metals on one substrate didn't: they were 0.44 eV off against 0.38, though 70% of those measured at 0.2 eV or more had the right sign. The works were compared with those of 62 pairs, mostly from liquid drops on ceramics or glass and then raised by 28% (the median by which the solid metals' calculated surface energies exceed their liquids' measured surface tensions), and were 0.76 J/m² too high on average, most of all on nitrides, SiC and diamond, and their differences were worse than predicting none (1.04 against 0.54 J/m²). The dipole is unchecked. Where two metals' barriers were calculated to differ by 0.65 eV or more, the measured difference was typically a third of that, so a ranking of metals is the calculation's, and may not hold in real contacts. The 25 electron barriers that were calculated at 0.6 eV or less, with 1.5 eV or more for holes, were 0.5 eV too low on average. About a fifth of the library was added after this comparison: most of its magnets, ordered alloys and semimetals, every crystal of over 24 atoms, and those with Pr, Nd or a noble gas. Eleven electron barriers with those metals, seven of them Cr's, were then 0.77 eV off, or 0.43 without Cr on BN, which was 2.2 eV too low. Three more were stopped unfinished.", "properties": {"electron barrier": {"bar": "missed, with an error in a change of substrate of 0.63 eV, against a bar of 0.40 and 1.31 for predicting no change", "least_change_taken_as_resolved": "0.65 eV"}, "hole barrier": {"bar": "missed, with an error in a change of substrate of 0.80 eV, against a bar of 0.40 and 1.71 for predicting no change", "least_change_taken_as_resolved": "0.8 eV"}}, "failed": {"a barrier's change between two metals on one substrate": "an error of 0.44 eV, against a bar of 0.40 and 0.38 for predicting no change", "work of separation": "an error in a change of 1.04 J/m², against a bar of 0.45 and 0.54 for predicting no change"}}, "known_limit": "Against measurements of liquid metals on crystals with a gap, this method's works of separation did worse than predicting no change. They are those of ideal, clean faces, and can be many times the measured ones, above all on diamond, SiC and nitrides. Our DFT code often warns that a k-mesh, which is shifted off Γ, lacks the crystal's symmetry. For 107 bulk crystals with that warning, the HSE06 gaps were within 0.1 eV of VASP's. Its effect on the slabs is untested.", "warnings": ["Nothing tests how far the two crystals would react in time, or whether this interface could be grown. Other faces, endings or oxygen contents can give very different values."], "caution": "Some of these results are doubtful; see the notes after them.", "substrate": {"formula": "SiSe2", "space_group": "Ibam", "lattice_lengths_A": [6.008, 9.642, 5.851], "face": "(100)", "cells_in_the_ending": 1, "outer_planes_before_relaxing": "Se₂, Si₂ at 1.3 Å, Se₂ at 2.6 Å", "on_the_relaxed_bare_face": "each element's outermost atom lies at a depth of 0.0 Å for Se and 1.3 Å for Si", "hse06_gap_eV": 2.65, "r2scan_rvv10_gap_without_spin_orbit_coupling_eV": 2.04, "spin_orbit_coupling_included": true, "bare_ionisation_energy_eV": 6.2, "bare_electron_affinity_eV": 3.55}, "film": {"formula": "B13C2", "space_group": "R-3m", "lattice_lengths_A": [5.644, 5.644, 12.078], "face": "(0001)", "cells_in_the_ending": 1, "outer_planes_before_relaxing": "B, B₃ at 0.6 Å, B₃C at 1.6 Å, B₃C at 2.4 Å", "on_the_relaxed_bare_face": "each element's outermost atom lies at a depth of 0.0 Å for B and 0.9 Å for C", "note": "The lattice lengths are the unstrained crystal's, and the bare levels the strained film's.", "bare_work_function_eV": 4.89}, "fit": "2 cells of B₁₃C₂(0001) on 1 of SiSe₂(100), with [11-20] along [001], in 56.4 Å² and 126 atoms; the film is strained by +3.7% and −1.4% in the plane and −0.2% along its normal", "values": {"electron_barrier_eV": 0.94, "hole_barrier_eV": 1.72, "work_of_separation_J_per_m2": 0.96, "shortest_distance_across_A": 2.0, "interface_dipole_eV": 0.4}, "standard_errors": {}, "definitions": {"electron_barrier_eV": "The substrate's conduction edge less the Fermi level.", "hole_barrier_eV": "The Fermi level less the substrate's valence edge.", "work_of_separation_J_per_m2": "The energy to part the interface into two relaxed slabs, with the film still strained.", "shortest_distance_across_A": "The shortest distance between an atom of the substrate and one of the film.", "interface_dipole_eV": "How far joining raises the film's levels against the substrate's, from where a common vacuum level puts them."}, "search": ["the learned potential PET-MAD, with D3's dispersion, relaxed 30 placings of 3 pairs of endings, and has a work of separation of 1.24 J/m² for this one, against its own bare slabs", "SiSe₂ ends, before relaxing and in one cell of its face, in Se₂, Si₂ at 1.3 Å, Se₂ at 2.6 Å", "B₁₃C₂ ends, before relaxing and in one cell of its face, in B, B₃ at 0.6 Å, B₃C at 1.6 Å, B₃C at 2.4 Å"], "other_endings": ["with B₁₃C₂ ending in B₃, B₃C at 1.0 Å, B₃C at 1.7 Å, B₃ at 2.7 Å, the search's own cells rank 0.66 J/m² behind in the same DFT, and that pair was taken no further", "with B₁₃C₂ ending in B₃, B at 0.6 Å, B₃ at 1.3 Å, B₃C at 2.3 Å, the search's own cells rank 0.78 J/m² behind in the same DFT, and that pair was taken no further"], "bonding": "shortest distance across 2.00 Å (B–Si, the film's atom first); contacts within 1.17 times their covalent radii and 0.7 Å of both atoms' shortest: B–Si 1.8 per nm² at 2.00 Å, B–Se 5.3 per nm² at 2.02–2.10 Å", "structure": {"cell_A": [[5.851, 0.0, 0.0], [0.0, 9.642, 0.0], [0.0, 0.0, 43.2]], "symbols": "Se Se Si Si Se Se Se Se Si Si Se Se Se Se Si Si Se Se Se Se Si Si Se Se Se Se Si Si Se Se Se Se Si Si Se Se B B B C B B B B B B C B B B B B B B C B B B B B B C B B B B B B B C B B B B B B C B B B B B B B C B B B B B B C B B B B B B B C B B B B B B C B B B B B B B C B B B B B B C B B B B", "substrate_atoms": 36, "positions_from_the_learned_potential_A": [[0.01, 3.61, 6.73], [2.93, 6.03, 6.75], [4.4, 4.81, 8.0], [1.47, 4.81, 8.0], [0.01, 6.03, 9.26], [2.94, 3.58, 9.25], [2.92, 8.45, 9.8], [5.85, 1.19, 9.8], [1.46, 0.0, 11.08], [4.39, 9.64, 11.08], [2.93, 1.2, 12.36], [0.0, 8.45, 12.36], [0.0, 3.62, 12.8], [2.93, 6.02, 12.8], [4.39, 4.82, 14.08], [1.46, 4.82, 14.08], [0.0, 6.02, 15.36], [2.93, 3.62, 15.36], [2.93, 8.45, 15.8], [0.0, 1.2, 15.8], [1.46, 0.0, 17.08], [4.39, 0.0, 17.08], [2.93, 1.2, 18.37], [0.0, 8.45, 18.37], [0.0, 3.62, 18.81], [2.93, 6.02, 18.81], [4.39, 4.82, 20.07], [1.46, 4.82, 20.08], [5.85, 6.02, 21.35], [2.93, 3.64, 21.37], [3.2, 8.77, 21.86], [0.02, 1.33, 21.99], [1.51, 0.0, 23.04], [4.38, 0.34, 23.45], [2.58, 1.51, 24.48], [0.68, 7.9, 24.32], [2.78, 1.18, 36.46], [1.97, 2.59, 36.47], [3.6, 2.59, 36.47], [2.78, 5.38, 35.69], [2.78, 3.84, 35.57], [4.32, 1.27, 35.58], [1.24, 1.28, 35.57], [5.7, 5.24, 34.93], [1.26, 2.96, 34.94], [4.3, 2.96, 34.94], [5.71, 3.68, 34.63], [2.78, 3.18, 33.89], [3.72, 1.6, 33.88], [1.85, 1.6, 33.88], [5.71, 3.72, 33.19], [2.78, 4.32, 32.57], [4.77, 1.07, 32.58], [0.79, 1.07, 32.58], [5.71, 3.8, 31.77], [5.7, 2.21, 31.5], [4.28, 4.53, 31.5], [1.28, 4.54, 31.5], [2.78, 3.7, 30.9], [4.21, 1.37, 30.9], [1.35, 1.37, 30.89], [2.78, 2.1, 30.63], [5.72, 1.58, 29.8], [3.72, 4.85, 29.85], [1.86, 4.83, 29.81], [2.71, 2.37, 29.23], [5.69, 2.72, 28.46], [4.82, 4.3, 28.59], [0.79, 4.34, 28.48], [2.7, 2.31, 27.78], [2.7, 0.72, 27.63], [1.3, 3.01, 27.36], [4.16, 2.96, 27.51], [5.58, 2.08, 26.69], [4.17, 4.69, 27.11], [1.34, 4.73, 26.73], [2.82, 5.4, 26.38], [5.53, 4.92, 25.87], [0.5, 3.44, 25.91], [4.67, 3.41, 25.85], [3.88, 4.84, 25.41], [5.71, 6.0, 36.46], [4.89, 7.41, 36.47], [0.67, 7.41, 36.47], [5.71, 0.56, 35.69], [5.71, 8.67, 35.57], [1.4, 6.1, 35.58], [4.17, 6.1, 35.57], [2.78, 0.42, 34.93], [4.18, 7.79, 34.94], [1.38, 7.78, 34.94], [2.78, 8.5, 34.63], [5.71, 8.0, 33.89], [0.79, 6.42, 33.88], [4.77, 6.42, 33.88], [2.78, 8.54, 33.19], [5.71, 9.14, 32.57], [1.85, 5.89, 32.58], [3.71, 5.89, 32.58], [2.78, 8.62, 31.77], [2.78, 7.03, 31.5], [1.35, 9.35, 31.5], [4.21, 9.36, 31.5], [5.7, 8.52, 30.9], [1.28, 6.19, 30.9], [4.28, 6.19, 30.89], [5.7, 6.93, 30.63], [2.78, 6.4, 29.81], [0.76, 0.02, 29.84], [4.77, 0.03, 29.85], [5.71, 7.17, 29.22], [2.77, 7.56, 28.48], [1.82, 9.13, 28.56], [3.65, 9.15, 28.61], [5.7, 7.13, 27.76], [5.73, 5.55, 27.54], [4.24, 7.83, 27.46], [1.3, 7.82, 27.44], [2.83, 6.99, 26.73], [1.21, 9.52, 26.91], [4.22, 9.55, 26.97], [5.62, 0.49, 26.41], [2.7, 0.13, 26.01], [3.69, 8.33, 25.84], [1.95, 8.23, 25.84], [5.08, 9.17, 25.12]], "relaxed_positions_A": [[0.01, 3.61, 6.73], [2.93, 6.03, 6.75], [4.4, 4.81, 8.0], [1.47, 4.81, 8.0], [0.01, 6.03, 9.26], [2.94, 3.58, 9.25], [2.92, 8.45, 9.8], [5.85, 1.19, 9.8], [1.46, 0.0, 11.08], [4.39, 9.64, 11.08], [2.93, 1.2, 12.36], [0.0, 8.45, 12.36], [0.0, 3.62, 12.8], [2.93, 6.02, 12.8], [4.39, 4.82, 14.08], [1.46, 4.82, 14.08], [0.0, 6.02, 15.36], [2.93, 3.62, 15.36], [2.93, 8.45, 15.8], [0.0, 1.2, 15.8], [1.46, 0.0, 17.08], [4.39, 0.0, 17.08], [2.93, 1.2, 18.37], [0.0, 8.45, 18.37], [0.0, 3.62, 18.81], [2.93, 6.02, 18.81], [4.39, 4.83, 20.09], [1.46, 4.82, 20.09], [5.85, 6.01, 21.37], [2.93, 3.65, 21.38], [3.21, 8.7, 21.81], [0.02, 1.26, 21.91], [1.54, -0.03, 22.99], [4.39, 0.28, 23.4], [2.61, 1.51, 24.41], [0.67, 7.88, 24.29], [2.77, 1.23, 36.43], [1.95, 2.64, 36.44], [3.58, 2.64, 36.44], [2.77, 5.42, 35.66], [2.77, 3.89, 35.54], [4.31, 1.32, 35.55], [1.23, 1.32, 35.54], [5.69, 5.29, 34.9], [1.25, 3.01, 34.91], [4.29, 3.01, 34.91], [5.69, 3.73, 34.6], [2.77, 3.23, 33.86], [3.7, 1.65, 33.85], [1.83, 1.65, 33.85], [5.7, 3.76, 33.16], [2.77, 4.36, 32.54], [4.76, 1.11, 32.55], [0.78, 1.11, 32.55], [5.7, 3.84, 31.74], [5.69, 2.25, 31.47], [4.27, 4.58, 31.47], [1.27, 4.58, 31.47], [2.77, 3.74, 30.87], [4.19, 1.41, 30.87], [1.34, 1.41, 30.86], [2.77, 2.15, 30.6], [5.69, 1.61, 29.79], [3.7, 4.89, 29.81], [1.86, 4.89, 29.78], [2.72, 2.27, 29.18], [5.68, 2.75, 28.43], [4.8, 4.34, 28.55], [0.78, 4.35, 28.46], [2.71, 2.31, 27.73], [2.71, 0.72, 27.54], [1.31, 3.01, 27.35], [4.17, 2.96, 27.46], [5.6, 2.09, 26.66], [4.17, 4.7, 27.03], [1.35, 4.73, 26.69], [2.8, 5.43, 26.32], [5.56, 4.9, 25.81], [0.51, 3.44, 25.9], [4.7, 3.41, 25.81], [3.87, 4.89, 25.36], [5.7, 6.05, 36.43], [4.88, 7.46, 36.44], [0.66, 7.46, 36.44], [5.7, 0.6, 35.66], [5.7, 8.71, 35.54], [1.38, 6.14, 35.55], [4.16, 6.14, 35.54], [2.77, 0.47, 34.9], [4.17, 7.83, 34.91], [1.36, 7.83, 34.91], [2.77, 8.55, 34.6], [5.7, 8.05, 33.86], [0.78, 6.47, 33.85], [4.76, 6.47, 33.85], [2.77, 8.58, 33.16], [5.69, 9.18, 32.54], [1.84, 5.93, 32.55], [3.7, 5.93, 32.55], [2.77, 8.66, 31.74], [2.77, 7.07, 31.47], [1.34, 9.4, 31.47], [4.2, 9.4, 31.47], [5.69, 8.56, 30.87], [1.27, 6.23, 30.87], [4.26, 6.24, 30.86], [5.69, 6.97, 30.6], [2.77, 6.45, 29.78], [0.77, 0.06, 29.81], [4.77, 0.07, 29.8], [5.7, 7.09, 29.17], [2.76, 7.57, 28.48], [1.82, 9.16, 28.52], [3.66, 9.16, 28.58], [5.7, 7.13, 27.72], [5.72, 5.56, 27.48], [4.23, 7.84, 27.45], [1.3, 7.83, 27.42], [2.82, 6.99, 26.72], [1.23, 9.51, 26.87], [4.24, 9.55, 26.91], [5.64, 0.5, 26.37], [2.71, 0.13, 25.94], [3.69, 8.3, 25.81], [1.95, 8.23, 25.81], [5.09, 9.17, 25.11]], "largest_force_eV_per_A": 0.07}, "notes_on_the_results": {"warnings": ["The joined cell has rearranged, moving an atom of B in B₁₃C₂ by 1.2 Å, and another search could end elsewhere.", "The crystals have begun to react or mix, and the values include that. These atoms have lost at least half of their shortest bonds to their own crystal, and are bonded to the other: 1 Se of SiSe₂ (from Si to B).", "The joined cell is the search's own, and wasn't started again from the lower bare film, so it may not be the lowest. A lower one would have a higher work, and could have another line-up and dipole.", "The comparison with measurements had each search's own bare slabs and joined cell, so it doesn't test a work that is found this way."]}, "run_times": ["structure search with the learned potential PET-MAD and D3 (126 atoms): 619 s on 16 vCPUs (AMD EPYC).", "r²SCAN+rVV10 potentials and edges of a bulk crystal in our DFT code (6 atoms): 6 s on 16 vCPUs (AMD EPYC).", "HSE06 band edges of a bulk crystal in our DFT code (6 atoms): 11 s on 16 vCPUs (AMD EPYC).", "r²SCAN+rVV10 relaxation of a slab in our DFT code, 7 runs (36 to 126 atoms): 29 to 501 s each on 16 vCPUs (AMD EPYC, Intel Xeon).", "r²SCAN+rVV10 single point of a slab in our DFT code, 7 runs (36 to 126 atoms): 29 to 170 s each on 16 vCPUs (AMD EPYC, Intel Xeon).", "r²SCAN+rVV10 relaxation of the film that starts from the table's slab in our DFT code (90 atoms): 138 s on 16 vCPUs (Intel Xeon).", "r²SCAN+rVV10 single point of the film that starts from the table's slab in our DFT code (90 atoms): 102 s on 16 vCPUs (Intel Xeon).", "HSE06 band edges of SiSe₂, at listed points and over the zone, in our DFT code (6 atoms): 18 s on 16 vCPUs (Intel Xeon)."]}